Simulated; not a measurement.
{"film": "amorphous In–Ge oxide (In:Ge = 5:1)", "defect": "an oxygen vacancy", "series": "Oxygen vacancies in amorphous In–Ge oxide (In:Ge = 5:1), from site to site", "method": "Plane-wave PAW DFT in our DFT code, at the one k-point (¼, ¼, ¼) and at the film's own fixed lattice. r²SCAN found the structures, with the middle of a smooth cutoff at 330 eV in the searches and then at 540 eV. HSE06, DD-PBE0 and HISS are single points at those structures, at 510 eV. DD-PBE0 has 1/ε∞ = 0.26 of exact exchange, by the film's calculated ε∞, and HISS is a double range-separated hybrid. An even number of electrons was relaxed without spin, and then tested for a lower magnetic state in r²SCAN, but in the hybrids only at saddles with a narrow gap. \"HSE06, relaxed\" is no single point, but has each structure converged again in HSE06. At each charge DFT relaxed starting structures about the site, and for a full shell that stayed there a learned potential proposed more. The lowest form at the site was taken, which needn't be the lowest in the cell. Where hops were searched, it then settled, step by step, into any lower minimum that it reaches with its electrons kept, either over less than 0.2 eV or, if that minimum is no hop away, by a way no higher than its lowest hop. Values are for the settled form unless they say otherwise. A vacancy lies at that O site of the perfect film which is left over when all O are matched to those by the least movement, so it can move while trapped electrons stay on some of the same metals. An ionised one often settles at another site, and its main level then includes that move. Annealing, which wasn't done, would let an ionised one find lower sites and the glass close up further about it, and so raise its levels. Where no other start held two electrons, some moved metals or an O by 1 to 3 Å to make room for them, and how fast such a form arises is unknown. A hop moves an O or H by over 1.5 Å to another site, or changes what an H is bonded to. It keeps any trapped electrons at every minimum and saddle on its way, and in r²SCAN has a barrier back of at least 0.15 eV. Its barrier is r²SCAN's highest saddle over the start, with no zero-point energy or correction for images. Where it has several, those within 0.1 eV of that one were tested too, and some lower ones, as where its prefactor is large. Its rate adds the waiting time over any of them that lengthens the wait by a quarter or more in some method. An untested one may still be the slowest. A rate is along that one way, and counts no time in any minimum but the start. A hop's end may fall further. A single hop may be undone, so these aren't the activation energies of diffusion. Climbing-image nudged elastic bands (NEBs) ran towards the likeliest neighbouring minima. A saddle was sought at each hump, and any that converged was relaxed down both sides, until saddles, or NEBs with no hump, joined the two ends, or a few rounds had run. The lowest hops found are given, with each sort of end in turn. Rates are from harmonic transition-state theory with quantum modes and no thermal expansion, times Skodje and Truhlar's tunnelling factor for a parabolic barrier. A prefactor is one saddle's rate divided by exp(−barrier/kT), so it includes the zero-point energy, which the barrier leaves out. Every method's rate has r²SCAN's prefactor, in which any other mode within 15 cm⁻¹ of zero counts as 15. The modes are the whole cell's, at the lower cutoff. Structures and charges are r²SCAN's. A metal counts as bonded to O and to H within 2.65 and 2.45 Å for In and 2.35 and 2.1 Å for Ge. A bond to O is broken or made if it passes that by 0.15 Å on both sides. Coordinates are in Å from the O, the vacant site, the H or the middle of two H.", "film's_making": "The film is modelled by 6 cubic and periodic cells of 155 atoms, with no surface and no hydrogen of their own. They're fully oxidised (In at +3, Ge at +4), so no cation dopes them, and they have no carriers. A learned potential cooled each from a melt, at 30 K/ps from 1,900 to 700 K, at no pressure. Its cations began mixed at random, and cells so small can't show whether they would separate. 1 more of this film's cells was dropped for beginning to crystallise. r²SCAN relaxed the cells to zero pressure, though a cube keeps a shear stress, mostly of 1 to 2 GPa, and aged them: it put a vacancy (neutral, and +2) or a proton at each O, or a hydride beside each metal atom, relaxed, undid that and relaxed again, and kept forms that were over 0.04 eV lower with no O–O or metal–metal bond. A wider search can still find lower ones. A sputtered or ALD film isn't made so, and its structure may differ.", "known_errors": "A random sample of defects was repeated, across some tens of amorphous oxides of In or Sn with various other cations. At the same structures, 55 r²SCAN barriers differed in VASP by 0.04 eV (root mean square; 5% of their mean). Against the RPA at the same structures, 227 barriers differed by 14% of their mean in r²SCAN, 8% in HSE06, 7% in DD-PBE0 and 18% in HISS (root mean squares). On average r²SCAN's were 7% lower, and HISS's 7% higher. The following tests are of the same methods in amorphous In–Ga–Zn oxides, and not in this film. At 34 sites r²SCAN's search was repeated with twice the effort and another seed. Of their 50 lowest barriers, 37 stayed within 0.05 eV. The rest moved by a median of 24%, and three several-fold, mostly as the defect began in another form. At the full cutoff and with opposite finite differences, 12 hops' r²SCAN prefactors moved by 0.08 of a decade (root mean square; 20%), but the harmonic approximation itself wasn't tested. Converged again in cells eight times as large, in r²SCAN at the lower cutoff, 61 barriers moved by 0.10 eV (root mean square; 12% of their mean), and most where the defect rearranges the film widely. Nine more had saddles whose filled level lay over r²SCAN's conduction edge or within 0.3 eV of it, and at least four of those ionised. Even with their electrons kept at the defect, the nine fell by 25% on average (17% in HSE06 at those structures), and two by over 75%. ", "lab_check": "Nothing that this method gives for defects in this film has been checked against measurements. Against six measured amorphous oxides with Sn or Mg, HSE06's gaps were on average 31% too narrow, and HISS's and DD-PBE0's 12 and 15% off (root mean squares). What follows is of the same method in oxides of In, Ga and Zn alone. We found no measured barrier or rate that is known to be this defect's, so these values are unchecked. Models of films' anneals and transistors' drift that were built on like calculations have missed their tests against measurements.", "cell": {"atoms": "In50 Ge10 O95", "side_Å": 12.77, "film's_density_g/cm³": 6.45}, "site": "cell 5, site 136 (In2Ge), an O that was chosen at random, apart from its cell's others", "charges": [{"charge": "+2", "start": {"vacant_O_site_in_the_perfect_film": {"its_metals_(and_how_many_O_each_has)": "Ge at 1.73 Å (4 O), In at 2.04 Å (5 O), In at 2.24 Å (5 O)", "Bader_charge_e": -1.31, "electron's_potential_energy_over_the_mean_at_O_eV": -0.31}}, "search": "12 relaxations at neighbouring places, 23 NEBs and 21 saddles", "hops": [{"hop": "the vacancy moves", "saddles_on_the_way": 1, "film's_change": {"furthest_move": "O by 1.75 Å", "move_over_0.5_Å": "2 O and 1 Ge", "bonds_broken": "3 In–O", "bonds_made": "2 In–O"}, "saddle": {"its_unstable_mode_moves_most": "O", "moving_O's_metals": "Ge at 1.71 Å (4 O), In at 2.18 Å (5 O)", "atoms_within_3.5_Å_of_the_moving_O_xyz": "O 0.00 0.00 0.00; Ge 1.07 0.00 1.33; In -1.50 -0.82 -1.36; O 2.24 1.26 1.45; O 0.26 -0.03 2.96; O -2.60 -1.55 0.12; O 1.96 -1.56 1.71; In -2.36 2.04 0.36; O -2.59 0.99 -1.55; O -0.53 -0.71 -3.10; Ge -1.35 -0.83 2.87; O -2.41 0.44 2.23; O -0.96 -2.38 2.20; In 2.30 -2.48 -0.30; O 1.08 3.23 -0.44", "imaginary_wavenumber_cm⁻¹": 84}, "end": {"metals_about_the_emptied_site": "In2Ge"}, "end_over_the_start_eV": {"r²SCAN": 0.03, "HSE06": 0.04, "DD-PBE0": 0.04, "HISS": 0.05, "HSE06, relaxed": 0.05}, "barrier_eV": {"r²SCAN": 0.3, "HSE06": 0.31, "DD-PBE0": 0.32, "HISS": 0.32, "HSE06, relaxed": 0.28}, "barrier's_range_across_methods": {"eV": 0.04, "percent_of_their_mean": 14}, "zero-point_change_eV": -0.01, "rates": {"100 °C": {"prefactor_THz": 3.3, "log10_of_the_rate_per_second": {"r²SCAN": 8.5, "HSE06": 8.3, "DD-PBE0": 8.2, "HISS": 8.2, "HSE06, relaxed": 8.7}, "range_in_decades": 0.6}, "250 °C": {"prefactor_THz": 3.2, "log10_of_the_rate_per_second": {"r²SCAN": 9.7, "HSE06": 9.5, "DD-PBE0": 9.5, "HISS": 9.4, "HSE06, relaxed": 9.8}, "range_in_decades": 0.4}, "400 °C": {"prefactor_THz": 3.2, "log10_of_the_rate_per_second": {"r²SCAN": 10.3, "HSE06": 10.2, "DD-PBE0": 10.1, "HISS": 10.1, "HSE06, relaxed": 10.4}, "range_in_decades": 0.3}}}, {"hop": "the vacancy moves", "saddles_on_the_way": 2, "film's_change": {"furthest_move": "O by 2.46 Å", "move_over_0.5_Å": "4 O, 1 Ge and 2 In", "bonds_broken": "3 In–O and 1 Ge–O", "bonds_made": "2 In–O and 1 Ge–O"}, "saddle": {"its_unstable_mode_moves_most": "O", "moving_O's_metals": "In at 1.95 Å (4 O), In at 2.00 Å (4 O)", "atoms_within_3.5_Å_of_the_moving_O_xyz": "O 0.00 0.00 0.00; In -1.27 1.02 1.07; In -0.07 -1.94 -0.45; O -0.96 2.59 -0.42; O 1.85 -2.12 0.53; O 2.15 2.03 0.28; O 0.26 1.19 -2.76; O -0.04 -1.78 -2.49; O -1.43 -2.80 0.73; O -3.17 -0.05 0.68; In 1.33 2.61 -1.55; Ge 0.70 -0.46 -3.28; O -1.47 -0.81 3.00; In -1.89 1.80 -2.25; Ge 2.35 -1.48 2.07", "imaginary_wavenumber_cm⁻¹": 74}, "end": {"metals_about_the_emptied_site": "In4"}, "end_over_the_start_eV": {"r²SCAN": -0.88, "HSE06": -1.0, "DD-PBE0": -1.0, "HISS": -1.11, "HSE06, relaxed": -0.99}, "barrier's_range_across_methods": {"eV": 0.28, "percent_of_their_mean": 48}, "zero-point_change_eV": 0.02, "rates": {"100 °C": {"prefactor_THz": 58.0, "log10_of_the_rate_per_second": {"r²SCAN": 3.9, "HSE06": 6.2, "DD-PBE0": 6.2, "HISS": 7.6}, "range_in_decades": 3.7}, "250 °C": {"prefactor_THz": 74.0, "log10_of_the_rate_per_second": {"r²SCAN": 6.8, "HSE06": 8.4, "DD-PBE0": 8.5, "HISS": 9.5}, "range_in_decades": 2.7}, "400 °C": {"prefactor_THz": 82.0, "log10_of_the_rate_per_second": {"r²SCAN": 8.5, "HSE06": 9.7, "DD-PBE0": 9.7, "HISS": 10.5}, "range_in_decades": 2.1}}, "notes": ["At the saddle, relaxing in HSE06 led to another structure, with a move of 0.6 Å, so that has no value."]}, {"hop": "the vacancy moves", "saddles_on_the_way": 1, "at_the_highest": "a rearrangement on the way", "film's_change": {"furthest_move": "O by 1.79 Å", "move_over_0.5_Å": "3 O, 1 Ge and 4 In", "bonds_broken": "5 In–O and 1 Ge–O", "bonds_made": "4 In–O and 1 Ge–O"}, "saddle": {"its_unstable_mode_moves_most": "Ge", "moving_O's_metals": "In at 2.15 Å (5 O), In at 2.19 Å (5 O), In at 2.29 Å (6 O)", "atoms_within_3.5_Å_of_the_moving_O_xyz": "O 0.00 0.00 0.00; In -0.02 1.92 0.98; In 2.15 -0.41 0.08; In -0.60 0.96 -1.99; Ge -0.09 -2.28 1.20; O 1.44 -1.71 1.65; O 0.46 2.71 -1.04; O -2.84 0.74 -0.69; O 2.02 -1.65 -1.53; O 1.87 2.08 1.80; O -0.54 -3.35 -0.04; O -1.61 -0.59 -3.04; O 1.24 0.87 -3.15", "imaginary_wavenumber_cm⁻¹": 107}, "end": {"metals_about_the_emptied_site": "In3"}, "end_over_the_start_eV": {"r²SCAN": -0.15, "HSE06": -0.01, "DD-PBE0": 0.0, "HISS": 0.1, "HSE06, relaxed": 0.02}, "barrier_eV": {"r²SCAN": 1.2, "HSE06": 1.4, "DD-PBE0": 1.42, "HISS": 1.61}, "barrier's_range_across_methods": {"eV": 0.41, "percent_of_their_mean": 29}, "zero-point_change_eV": -0.06, "rates": {"100 °C": {"prefactor_THz": 74.0, "log10_of_the_rate_per_second": {"r²SCAN": -2.3, "HSE06": -5.1, "DD-PBE0": -5.3, "HISS": -7.9}, "range_in_decades": 5.6}, "250 °C": {"prefactor_THz": 65.0, "log10_of_the_rate_per_second": {"r²SCAN": 2.2, "HSE06": 0.3, "DD-PBE0": 0.1, "HISS": -1.7}, "range_in_decades": 4.0}, "400 °C": {"prefactor_THz": 61.0, "log10_of_the_rate_per_second": {"r²SCAN": 4.8, "HSE06": 3.3, "DD-PBE0": 3.1, "HISS": 1.7}, "range_in_decades": 3.1}}, "notes": ["At the saddle, relaxing in HSE06 led to another structure, with a move of 1.9 Å, so that has no value."]}]}, {"charge": "0", "start": {"vacant_O_site_in_the_perfect_film": {"its_metals_(and_how_many_O_each_has)": "Ge at 1.73 Å (4 O), In at 2.04 Å (5 O), In at 2.24 Å (5 O)", "Bader_charge_e": -1.31, "electron's_potential_energy_over_the_mean_at_O_eV": -0.31}, "trapped_electrons": {"of_the_highest_filled_level": "Ge with 3 O has 16% (and gains 0.93 e), In with 5 O has 7% (and gains 0.27 e)", "closest_of_those_metals": "Ge–In at 2.83 Å, against 3.70 in the perfect film"}}, "search": "13 relaxations at neighbouring places, 17 NEBs and 14 saddles", "ionising": "It can give electrons to the conduction band. In r²SCAN the lowest such way found has its top 1.53 eV over the start. That is only an upper bound, and has no rate, since the band lies well over its true edge at this k-point. That way is lower than any hop that was found at this charge, so in r²SCAN it would probably ionise first.", "hops": [{"hop": "the vacancy moves", "saddles_on_the_way": 1, "film's_change": {"furthest_move": "O by 2.83 Å", "move_over_0.5_Å": "1 O, 1 In and 1 Ge", "bonds_broken": "3 In–O", "bonds_made": "3 In–O and 1 Ge–O"}, "saddle": {"its_unstable_mode_moves_most": "O", "moving_O's_metals": "Ge at 2.07 Å (5 O), In at 2.15 Å (4 O), In at 2.15 Å (5 O), Ge at 2.20 Å (4 O)", "atoms_within_3.5_Å_of_the_moving_O_xyz": "O 0.00 0.00 0.00; Ge 0.04 -0.78 1.92; In 0.32 -0.72 -2.00; In -0.87 1.93 -0.36; Ge 2.11 0.56 0.26; O -1.46 0.18 2.01; O 2.27 -0.74 -1.02; O 1.74 -0.22 1.95; O 0.21 -2.40 1.25; O -1.11 0.75 -2.43; In -2.89 -0.68 0.55; O -2.83 1.11 -0.44", "imaginary_wavenumber_cm⁻¹": 236}, "end": {"trapped_electrons": {"of_the_highest_filled_level": "In with 4 O has 24% (and gains 0.65 e), In with 4 O has 16% (and gains 0.47 e)", "closest_of_those_metals": "In–In at 2.95 Å, against 3.85 in the perfect film"}, "metals_about_the_emptied_site": "In3"}, "end_over_the_start_eV": {"r²SCAN": 0.26, "HSE06": 0.16, "DD-PBE0": 0.16, "HISS": 0.14}, "barrier_eV": {"r²SCAN": 1.85, "HSE06": 2.1, "DD-PBE0": 2.19, "HISS": 2.62, "HSE06, relaxed": 2.15}, "barrier's_range_across_methods": {"eV": 0.77, "percent_of_their_mean": 35}, "zero-point_change_eV": -0.06, "rates": {"100 °C": {"prefactor_THz": 110.0, "log10_of_the_rate_per_second": {"DD-PBE0": -15.6}}, "250 °C": {"prefactor_THz": 86.0, "log10_of_the_rate_per_second": {"DD-PBE0": -7.2}}, "400 °C": {"prefactor_THz": 77.0, "log10_of_the_rate_per_second": {"DD-PBE0": -2.5}}}, "notes": ["At the saddle, in r²SCAN, HSE06, HISS and relaxed HSE06, the highest filled level lies over the conduction edge or within 0.3 eV of it, so in a larger cell the band may take its electrons.", "At the saddle, in HSE06, DD-PBE0 and HISS, two electrons are unpaired, though the structure was found without spin.", "At the saddle, the program warns of gap_may_close in HSE06, DD-PBE0 and HISS.", "At the end, relaxing in HSE06 led to another structure, with a move of 0.9 Å, so that has no value."]}], "notes": ["The search went on past any minimum in which its electrons stayed on the same two metals, or in the same lone pair of a Sn, Sb or Ge, and counted that as its own site."]}], "note_on_the_runs": "A run of rough relaxations has up to four, with the time of all and the steps of the longest.", "run_times": ["rough r²SCAN relaxations of a search, in our DFT code, 7 runs (154 atoms): 93 to 909 s each on 4 vCPUs (AMD EPYC, Intel Xeon).", "rough r²SCAN bands, with their saddles and descents, in our DFT code, 40 runs (154 atoms): 214 to 4,949 s each on 4 vCPUs (AMD EPYC, Intel Xeon).", "r²SCAN saddle search and single point, in our DFT code, 5 runs (154 atoms): 228 to 713 s each on 8 vCPUs (AMD EPYC, AMD EPYC 9755, Intel Xeon).", "single points in HSE06, DD-PBE0, HISS, with the search for lower states, in our DFT code, 8 runs (154 atoms): 35 to 322 s each on one H100.", "HSE06 saddle search and single point, in our DFT code, 4 runs (154 atoms): 35 to 78 s each on one H100.", "r²SCAN relaxation and single point, in our DFT code, 4 runs (154 atoms): 137 to 316 s each on 8 vCPUs (AMD EPYC, Intel Xeon).", "HSE06 relaxation and single point, in our DFT code, 4 runs (154 atoms): 21 to 39 s each on one H100.", "the whole cell's rough r²SCAN force constants, by finite differences, in our DFT code, 6 runs (154 atoms): 134 to 160 s each on one H100."]}